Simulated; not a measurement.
{"property": "local vibrational modes of a defect", "host": "fluorite CaF₂", "formula": "CaF2", "defect": "O on a site of F", "symbol": "O_F", "charge": "-1", "space_group_of_the_host": "Fm-3m", "series": ["Local modes of an atom on a site of F in fluorite CaF₂", "Local modes of O_F in fluorite CaF₂, by charge", "Local modes of O_F(-1) across hosts"], "method": "Every value is calculated by DFT, and not measured, in the plane-wave PAW program VASP 6.6.1, and is in the meta-GGA r²SCAN unless it's under another method's name. The cell has 72 sites, on the lattice of r²SCAN in our DFT code, with one mean-value k-point, a cutoff of 500 eV and the PAW files Ca_sv_GW, F_GW_new and O_GW_new. Its charge has a uniform background, and its forces no correction for that. Each run began with a rough one in PBEsol, from neutral atoms, whose mismatch in charge can set off a BRMIX warning there. The form and spin that it starts from were the lowest at this charge in HSE06, in a search of many sites, shapes and spins in our DFT code, on an earlier build, in which this charge is stable for some Fermi levels. That leaves out states whose carrier spreads into the host's bands. Such a search misses a lower form in about 4% of cases. r²SCAN relaxed that start, and moved the light atom (O#1) by ±0.02 Å along three axes. The other force constants began as the perfect supercell's in r²SCAN, with guessed springs for new bonds. Those that a local mode needs were then calculated, by further moves along it, until at least 95% of it lay along calculated moves. That analysis is by our own code. To compare methods, the screened hybrid HSE06 and the GGAs PBEsol and RPBE were each set to relax the defect in that cell, and to move it there along the highest of those modes, up to three (only the highest of a degenerate set), allowing for a small change in their shape. All keep that one lattice. Each method's own would change its values. There is no dispersion term, spin–orbit coupling, temperature or zero-point expansion of the lattice.", "lab_check": "For modes of heavier atoms, r²SCAN passed a check against 45 measured lines in semiconductors, with none in an oxide. It found no mode for one. Its harmonic values of the rest were 2.0% off on average and 9% at worst, and its changes between defects in one host were 8% off, with the right sign in 269 of the 270 that were over 3%. HSE06 was about 2% off, and PBEsol and RPBE 3 to 4% too low. Over both H and heavier atoms, 45 isotope shifts were 4.6% off. Most of the measured lines were read in abstracts, reviews and tables, and no mode in a gap of the host's bands was among them.", "known_error": "In 95 defects in oxides, nitrides and other crystals with wide gaps, a cell of about twice this size changed local modes by 0.5% on average and 2.6% at most, but for one that relaxed otherwise. A 2×2×2 k-mesh changed those of about 120 defects by 0.2% on average and 3% at most. Harder PAW files at 950 eV changed 115 defects' modes by 0.5% on average and 7% at most. Moving every atom changed three defects' by at most 0.2%. A mode near a band's edge can count as local in one cell and not in another, and one can be missed if it's weakly localised, above all in a gap, or if it lies mostly on a displaced neighbour. Under 1,000 cm⁻¹ HSE06's values, which come from its forces, are now and then rough. ", "definitions": "A local mode here lies outside the perfect crystal's phonon bands (over 1% above their top, or in a gap and 2.5% clear of them), and has at least 30% of its kinetic energy on the light atoms and their neighbours. The defect's other atoms may have modes of their own, which are given apart, and only where they were calculated and lie over 2% above the bands. The point group is that of the atoms within about 3 Å of the defect, to 0.05 Å. Modes that it makes degenerate are given as one, at their mean, since the cell's shape and its k-points can split them, and can lower the point group too. Wavenumbers are harmonic unless they're called anharmonic, and are for each element's commonest isotope. Whether a mode shows in infrared absorption or Raman scattering isn't calculated. A light atom's force constants and own wavenumbers are with every other atom held, along its three principal axes, and aren't lines of a spectrum. Its quartiles are those of the wavenumbers among which its kinetic energy along that axis is shared once all atoms move. Inside the host's bands these are rough, since they rest mostly on the perfect crystal's force constants, and are no sharp lines. A small v is a vacancy.", "structure_in_r²SCAN": {"shape": "One O lies on a 4-fold site of F, with 4 Ca at 2.21 to 2.22 Å and 6 F at 2.82 to 2.84 Å.", "point_group": "Td", "atoms_Å": {"O#1": "0.000 0.000 0.000", "Ca#2": "1.274 -1.274 1.284", "Ca#3": "-1.276 1.276 1.282", "Ca#4": "-1.278 -1.283 -1.281", "Ca#5": "1.283 1.278 -1.280"}, "largest_force_left_eV/Å": 0.009}, "electrons_in_r²SCAN": {"net_spin_μB": 0, "least_gap_within_one_spin_at_the_k_point_eV": 5.81, "energies_of_other_net_spins_above_it_unrelaxed_eV": {"2 μB": 6.74}}, "top_of_the_host's_phonon_bands_in_r²SCAN": "440 cm⁻¹, from the force constants of a perfect cell of 120 sites. Those lack the long-range field of the longest longitudinal optical waves, which may lie higher, or in a gap. Without that field a gap among the optical bands can also close, and a mode in it then isn't listed.", "local_modes": [{"r²SCAN_wavenumber_cm⁻¹": 481, "degeneracy": 3, "split_in_this_cell_into_cm⁻¹": [483, 481, 478], "lies": "9% above the host's phonon bands", "shares_of_its_kinetic_energy": {"O#1": 0.65, "Ca#2": 0.03, "Ca#4": 0.02, "Ca#5": 0.02, "Ca#3": 0.02}, "isotopes_in_r²SCAN": [{"change": "¹⁸O in place of ¹⁶O at O#1", "wavenumber_cm⁻¹": 464, "shift_cm⁻¹": -16.9}], "by_method_cm⁻¹": {"r²SCAN": 483, "HSE06": 485, "PBEsol": 471, "RPBE": 483}, "methods'_range_as_%_of_their_mean": 2.9}], "light_atoms_in_r²SCAN": [{"atom": "O#1", "neighbours_Å": {"Ca#2": 2.212, "Ca#3": 2.214, "Ca#4": 2.218, "Ca#5": 2.218}, "principal_axes": [{"axis": "-0.70 0.67 -0.25", "force_constant_eV/Å²": 10.7, "own_wavenumber_cm⁻¹": 426, "quartiles_cm⁻¹": [360, 480, 480]}, {"axis": "-0.29 0.05 0.95", "force_constant_eV/Å²": 10.5, "own_wavenumber_cm⁻¹": 423, "quartiles_cm⁻¹": [360, 480, 480]}, {"axis": "0.65 0.74 0.16", "force_constant_eV/Å²": 10.4, "own_wavenumber_cm⁻¹": 421, "quartiles_cm⁻¹": [360, 480, 480]}]}], "bonds_by_method_Å": {"mean from O#1 to Ca#2, Ca#3, Ca#4 and Ca#5": {"r²SCAN": 2.215, "HSE06": 2.21, "PBEsol": 2.208, "RPBE": 2.21}}, "host_crystal": {"primitive_cell_Å": ["2.7193 -2.7193 0.0000", "-2.7193 0.0000 -2.7193", "2.7193 2.7193 0.0000"], "supercell_matrices": {"72 sites": [[-2, -3, 0], [-2, -3, -3], [2, -1, 1]]}}, "run_times": ["r²SCAN relaxation, force constants and local modes, in VASP, in the small cell (72 atoms): 2,388 s on 16 vCPUs (Intel Xeon).", "HSE06 relaxation and displacements, in VASP, in the small cell (72 atoms): 1,557 s on 32 vCPUs (Intel Xeon).", "PBEsol relaxation and displacements, in VASP, in the small cell (72 atoms): 279 s on 16 vCPUs (AMD EPYC).", "RPBE relaxation and displacements, in VASP, in the small cell (72 atoms): 287 s on 16 vCPUs (AMD EPYC).", "r²SCAN single point at another spin, in VASP, in the small cell (72 atoms): 249 s on 16 vCPUs (AMD EPYC)."]}